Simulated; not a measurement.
{"material": "amorphous Si₉₅Mg₅ oxynitride with 15% N", "family": "silicate, aluminate and oxynitride glasses", "design": {"Al": 0, "Mg": 5, "Sr": 0, "La": 0, "Y": 0, "Sc": 0, "Ta": 0, "Ti": 0, "nitrogen": 15}, "nominal_atomic_percent": {"Si": 33.76, "Mg": 1.78, "O": 54.79, "N": 9.67}, "method": "One small cell of this glass, which a learned potential quenched from the melt. r²SCAN in the DFT code relaxed the atoms without spin, in a cell whose volume the potential had set, and HSE06 was run on the result. A gap lies between a cell's highest filled and lowest empty levels at Γ, so tail and defect states count. The formation energy is from the elements' crystals and O₂ and N₂ molecules, with no correction. The quench is many orders of magnitude faster than any real melt's, and the glass has no hydrogen or pores, so a deposited film may be denser or lighter. This composition may crystallise, unmix or lose nitrogen when it is really melted.", "check_against_measurements": "None of these values has been checked against measurements.", "atoms_in_the_cell": {"Mg": 2, "N": 8, "O": 44, "Si": 27}, "shows_crystalline_order": false, "formation_energy_ev_per_atom": -2.551, "r2scan_gap_ev": 3.639, "hse06_gap_ev": 4.585, "relaxation": {"converged": true, "steps": 7, "energy_change_ev": -0.09, "largest_force_left_ev_per_angstrom": 0.046}, "structure_from_the_learned_potential": {"cubic_cell_side_angstrom": 10.378, "positions_angstrom": {"Mg": [[9.45, 0.613, 0.734], [0.714, 10.318, 2.879]], "N": [[0.603, 10.334, 4.904], [8.163, 2.247, 7.508], [8.65, 8.622, 0.508], [4.59, 6.501, 6.99], [8.225, 4.513, 9.329], [9.598, 2.123, 9.775], [9.62, 8.822, 3.117], [6.891, 7.712, 2.013]], "O": [[10.115, 1.583, 2.395], [1.909, 6.903, 7.432], [6.214, 9.598, 10.156], [2.973, 7.843, 5.297], [0.684, 8.242, 9.714], [7.152, 5.898, 7.214], [5.518, 8.93, 5.93], [1.738, 5.46, 5.263], [0.941, 10.294, 0.93], [0.659, 4.313, 9.035], [4.527, 6.612, 1.684], [5.89, 3.895, 7.96], [0.216, 1.357, 7.185], [6.75, 6.966, 9.699], [6.596, 0.956, 5.892], [6.253, 5.135, 3.123], [9.074, 6.266, 2.225], [5.142, 4.514, 5.461], [3.541, 6.768, 9.581], [2.567, 3.799, 0.361], [10.201, 4.52, 3.918], [5.183, 1.019, 1.279], [9.252, 10.059, 8.747], [5.654, 2.564, 3.436], [5.225, 7.149, 4.218], [8.175, 9.273, 5.316], [8.335, 3.581, 2.567], [7.611, 1.188, 2.223], [3.105, 4.658, 8.213], [6.65, 2.036, 9.744], [7.313, 3.576, 5.229], [0.207, 7.729, 5.51], [2.097, 4.03, 2.976], [1.42, 2.684, 5.206], [1.988, 6.144, 1.323], [2.873, 8.568, 0.883], [8.753, 1.736, 4.644], [0.047, 4.333, 1.18], [2.374, 2.216, 8.764], [4.573, 0.83, 8.864], [8.999, 7.241, 8.544], [2.695, 0.808, 6.671], [5.984, 10.255, 3.691], [2.379, 9.98, 9.028]], "Si": [[3.044, 0.85, 8.273], [6.06, 3.949, 4.229], [9.429, 4.752, 2.535], [1.225, 1.144, 5.922], [6.021, 1.155, 2.672], [6.628, 9.869, 5.179], [7.725, 2.128, 5.864], [9.514, 8.536, 9.398], [5.748, 6.666, 2.771], [9.724, 3.773, 9.828], [9.434, 1.317, 8.292], [8.755, 2.049, 3.052], [4.573, 7.62, 5.627], [1.743, 9.318, 10.34], [2.19, 3.738, 9.139], [1.752, 4.567, 1.495], [8.67, 7.877, 2.142], [3.269, 6.275, 8.062], [7.199, 3.161, 8.659], [7.795, 6.14, 8.71], [5.704, 5.151, 6.89], [5.647, 0.776, 10.084], [9.817, 9.057, 4.797], [1.325, 4.117, 4.441], [1.643, 7.017, 5.821], [3.274, 7.01, 0.773], [6.946, 8.244, 0.349]]}}, "structure_relaxed_by_dft": {"cubic_cell_side_angstrom": 10.378, "positions_angstrom": {"Mg": [[9.532, 0.631, 0.734], [0.739, 10.329, 2.882]], "N": [[0.614, 10.337, 4.919], [8.163, 2.235, 7.503], [8.655, 8.617, 0.505], [4.569, 6.482, 6.981], [8.22, 4.523, 9.306], [9.595, 2.134, 9.773], [9.649, 8.804, 3.12], [6.893, 7.733, 2.026]], "O": [[10.124, 1.583, 2.398], [1.899, 6.878, 7.441], [6.228, 9.621, 10.16], [2.954, 7.872, 5.324], [0.687, 8.223, 9.733], [7.134, 5.922, 7.212], [5.517, 8.92, 5.927], [1.758, 5.47, 5.254], [0.994, 10.295, 0.93], [0.655, 4.333, 9.041], [4.542, 6.604, 1.67], [5.902, 3.876, 7.922], [0.237, 1.363, 7.209], [6.752, 6.986, 9.702], [6.596, 0.959, 5.873], [6.266, 5.144, 3.122], [9.044, 6.253, 2.206], [5.149, 4.554, 5.43], [3.526, 6.709, 9.579], [2.555, 3.798, 0.368], [10.2, 4.534, 3.913], [5.178, 1.03, 1.292], [9.285, 10.063, 8.755], [5.657, 2.563, 3.456], [5.189, 7.141, 4.21], [8.179, 9.285, 5.298], [8.334, 3.562, 2.562], [7.614, 1.185, 2.232], [3.099, 4.614, 8.199], [6.642, 2.039, 9.736], [7.31, 3.585, 5.247], [0.2, 7.73, 5.525], [2.102, 4.024, 2.99], [1.398, 2.703, 5.216], [1.998, 6.138, 1.356], [2.891, 8.552, 0.856], [8.755, 1.733, 4.641], [0.043, 4.326, 1.185], [2.318, 2.196, 8.807], [4.54, 0.847, 8.896], [9.01, 7.242, 8.532], [2.705, 0.832, 6.673], [5.979, 10.239, 3.677], [2.353, 9.957, 8.991]], "Si": [[3.022, 0.853, 8.275], [6.08, 3.953, 4.226], [9.412, 4.753, 2.534], [1.222, 1.152, 5.926], [6.032, 1.154, 2.681], [6.628, 9.865, 5.171], [7.725, 2.126, 5.851], [9.522, 8.533, 9.396], [5.745, 6.674, 2.769], [9.718, 3.786, 9.82], [9.437, 1.321, 8.291], [8.765, 2.036, 3.049], [4.55, 7.624, 5.622], [1.753, 9.301, 10.33], [2.171, 3.724, 9.155], [1.747, 4.558, 1.514], [8.686, 7.886, 2.141], [3.254, 6.234, 8.052], [7.201, 3.149, 8.646], [7.786, 6.168, 8.695], [5.703, 5.152, 6.874], [5.634, 0.787, 10.096], [9.825, 9.067, 4.791], [1.314, 4.131, 4.448], [1.628, 7.022, 5.833], [3.27, 6.986, 0.768], [6.952, 8.263, 0.358]]}}, "run_times": ["a learned potential's quench at 7 K/ps in LAMMPS, 4 melts to a run, 4 runs (397 to 402 atoms): 2,982 to 3,090 s each on 4 vCPUs (AMD EPYC).", "a learned potential's quench of 6 small cells in LAMMPS (82 atoms): 160 s on 4 vCPUs (AMD EPYC).", "r²SCAN relaxation, 6 runs (81 to 82 atoms): 17 to 96 s each on 16 vCPUs (AMD EPYC, Intel Xeon).", "r²SCAN single point, 6 runs (81 to 82 atoms): 6 to 12 s each on 16 vCPUs (AMD EPYC, Intel Xeon).", "HSE06 single point, 6 runs (81 to 82 atoms): 15 to 27 s each on 16 vCPUs (AMD EPYC, Intel Xeon)."]}